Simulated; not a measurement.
{"series": "The (110) films of Cu (fcc)", "what_changes": "the thickness", "about": "These values are gathered from the members' own records, and the series may have further members that aren't given here. A pair of members is compared in the methods that have both. The methods disagree on it if two put it in opposite orders, each by more than any stated margin, and it's otherwise too close to tell if one is within that margin. Signs are counted likewise. A percentage is null where the mean size is within the margin. Agreement between methods doesn't show that they're right.", "quantities": [{"quantity": "the ballistic conductance per area along [1-10], in 1/(fΩ m²)", "methods_and_checks": ["Plane-wave DFT in VASP, for perfect, free-standing cuts through the crystal, relaxed in r²SCAN in their shortest repeat, and scaled to each other method's lattice. Sizes are nominal. The ballistic conductance counts the open channels at 300 K, and isn't a resistivity. It hasn't been checked against measurements."], "members": [{"member": "0.25 nm, of Cu2", "r²SCAN": 1.43, "PBEsol": 1.45, "RPBE": 1.33}, {"member": "0.51 nm, of Cu4", "r²SCAN": 1.37, "PBEsol": 1.38, "RPBE": 1.28}, {"member": "0.76 nm, of Cu6", "r²SCAN": 1.33, "PBEsol": 1.35, "RPBE": 1.24}, {"member": "0.88 nm, of Cu7", "r²SCAN": 1.23, "PBEsol": 1.23, "RPBE": 1.15}, {"member": "1.14 nm, of Cu9", "r²SCAN": 1.19, "PBEsol": 1.2, "RPBE": 1.12}, {"member": "1.39 nm, of Cu11", "r²SCAN": 1.16, "PBEsol": 1.17, "RPBE": 1.11}, {"member": "1.77 nm, of Cu14", "r²SCAN": 1.22, "PBEsol": 1.22, "RPBE": 1.16}, {"member": "2.28 nm, of Cu18", "r²SCAN": 1.16, "PBEsol": 1.18, "RPBE": 1.11}, {"member": "3.03 nm, of Cu24", "r²SCAN": 1.14, "PBEsol": 1.16, "RPBE": 1.09}, {"member": "4.05 nm, of Cu32", "r²SCAN": 1.14, "PBEsol": 1.15, "RPBE": 1.09}, {"member": "5.06 nm, of Cu40", "r²SCAN": 1.16, "PBEsol": 1.16, "RPBE": 1.11}], "agreement": {"margin": 0.04, "all methods": {"on_each_member's_sign": {"agree": 11, "disagree": 0}, "on_each_pair's_order": {"agree": 32, "disagree": 0, "too_close_to_tell": 23}}, "PBEsol against r²SCAN": {"on_each_member's_sign": {"agree": 11, "disagree": 0}, "on_each_pair's_order": {"agree": 36, "disagree": 0, "too_close_to_tell": 19}, "mean_difference": 0.0109, "mean_absolute_difference_as_percent_of_the_mean_size": 0.9, "mean_absolute_difference_in_changes_between_members_as_percent_of_their_mean_size": 8.4}, "RPBE against r²SCAN": {"on_each_member's_sign": {"agree": 11, "disagree": 0}, "on_each_pair's_order": {"agree": 33, "disagree": 0, "too_close_to_tell": 22}, "mean_difference": -0.0673, "mean_absolute_difference_as_percent_of_the_mean_size": 5.5, "mean_absolute_difference_in_changes_between_members_as_percent_of_their_mean_size": 19.8}}}, {"quantity": "the ballistic conductance per area along [001], in 1/(fΩ m²)", "methods_and_checks": ["Plane-wave DFT in VASP, for perfect, free-standing cuts through the crystal, relaxed in r²SCAN in their shortest repeat, and scaled to each other method's lattice. Sizes are nominal. The ballistic conductance counts the open channels at 300 K, and isn't a resistivity. It hasn't been checked against measurements."], "members": [{"member": "0.25 nm, of Cu2", "r²SCAN": 1.36, "PBEsol": 1.37, "RPBE": 1.27}, {"member": "0.51 nm, of Cu4", "r²SCAN": 1.15, "PBEsol": 1.16, "RPBE": 1.09}, {"member": "0.76 nm, of Cu6", "r²SCAN": 1.05, "PBEsol": 1.06, "RPBE": 0.979}, {"member": "0.88 nm, of Cu7", "r²SCAN": 0.955, "PBEsol": 0.978, "RPBE": 0.918}, {"member": "1.14 nm, of Cu9", "r²SCAN": 0.958, "PBEsol": 0.966, "RPBE": 0.903}, {"member": "1.39 nm, of Cu11", "r²SCAN": 0.955, "PBEsol": 0.964, "RPBE": 0.897}, {"member": "1.77 nm, of Cu14", "r²SCAN": 0.964, "PBEsol": 0.971, "RPBE": 0.907}, {"member": "2.28 nm, of Cu18", "r²SCAN": 0.969, "PBEsol": 0.978, "RPBE": 0.919}, {"member": "3.03 nm, of Cu24", "r²SCAN": 0.919, "PBEsol": 0.924, "RPBE": 0.871}, {"member": "4.05 nm, of Cu32", "r²SCAN": 0.963, "PBEsol": 0.97, "RPBE": 0.903}, {"member": "5.06 nm, of Cu40", "r²SCAN": 0.987, "PBEsol": 0.995, "RPBE": 0.931}], "agreement": {"margin": 0.03, "all methods": {"on_each_member's_sign": {"agree": 11, "disagree": 0}, "on_each_pair's_order": {"agree": 34, "disagree": 0, "too_close_to_tell": 21}}, "PBEsol against r²SCAN": {"on_each_member's_sign": {"agree": 11, "disagree": 0}, "on_each_pair's_order": {"agree": 35, "disagree": 0, "too_close_to_tell": 20}, "mean_difference": 0.00964, "mean_absolute_difference_as_percent_of_the_mean_size": 0.9, "mean_absolute_difference_in_changes_between_members_as_percent_of_their_mean_size": 3.5}, "RPBE against r²SCAN": {"on_each_member's_sign": {"agree": 11, "disagree": 0}, "on_each_pair's_order": {"agree": 34, "disagree": 0, "too_close_to_tell": 21}, "mean_difference": -0.0584, "mean_absolute_difference_as_percent_of_the_mean_size": 5.7, "mean_absolute_difference_in_changes_between_members_as_percent_of_their_mean_size": 12.0}}}, {"quantity": "the excess energy over the bulk and any surplus element, for the nominal surface, as a mean of both faces, in J/m²", "methods_and_checks": ["Plane-wave DFT in VASP, for perfect, free-standing cuts through the crystal, relaxed in r²SCAN in their shortest repeat, and scaled to each other method's lattice. Sizes are nominal. The ballistic conductance counts the open channels at 300 K, and isn't a resistivity. It hasn't been checked against measurements."], "members": [{"member": "0.25 nm, of Cu2", "r²SCAN": 1.66, "PBEsol": 1.76, "RPBE": 1.18}, {"member": "0.51 nm, of Cu4", "r²SCAN": 1.82, "PBEsol": 1.9, "RPBE": 1.31}, {"member": "0.76 nm, of Cu6", "r²SCAN": 1.82, "PBEsol": 1.9, "RPBE": 1.31}, {"member": "0.88 nm, of Cu7", "r²SCAN": 1.79, "PBEsol": 1.88, "RPBE": 1.29}, {"member": "1.14 nm, of Cu9", "r²SCAN": 1.79, "PBEsol": 1.88, "RPBE": 1.29}, {"member": "1.39 nm, of Cu11", "r²SCAN": 1.79, "PBEsol": 1.88, "RPBE": 1.29}, {"member": "1.77 nm, of Cu14", "r²SCAN": 1.8, "PBEsol": 1.88, "RPBE": 1.29}, {"member": "2.28 nm, of Cu18", "r²SCAN": 1.79, "PBEsol": 1.87, "RPBE": 1.29}, {"member": "3.03 nm, of Cu24", "r²SCAN": 1.79, "PBEsol": 1.87, "RPBE": 1.28}, {"member": "4.05 nm, of Cu32", "r²SCAN": 1.79, "PBEsol": 1.87, "RPBE": 1.28}, {"member": "5.06 nm, of Cu40", "r²SCAN": 1.8, "PBEsol": 1.87, "RPBE": 1.29}], "agreement": {"margin": 0.03, "all methods": {"on_each_member's_sign": {"agree": 11, "disagree": 0}, "on_each_pair's_order": {"agree": 10, "disagree": 0, "too_close_to_tell": 45}}, "PBEsol against r²SCAN": {"on_each_member's_sign": {"agree": 11, "disagree": 0}, "on_each_pair's_order": {"agree": 10, "disagree": 0, "too_close_to_tell": 45}, "mean_difference": 0.0836, "mean_absolute_difference_as_percent_of_the_mean_size": 4.7, "mean_absolute_difference_in_changes_between_members_as_percent_of_their_mean_size": 24.7}, "RPBE against r²SCAN": {"on_each_member's_sign": {"agree": 11, "disagree": 0}, "on_each_pair's_order": {"agree": 10, "disagree": 0, "too_close_to_tell": 45}, "mean_difference": -0.504, "mean_absolute_difference_as_percent_of_the_mean_size": 28.2, "mean_absolute_difference_in_changes_between_members_as_percent_of_their_mean_size": 25.8}}}]}